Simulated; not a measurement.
{"film": "amorphous In–Nb oxide (In:Nb = 5:1)", "defect": "one H in an oxygen vacancy", "series": "Single H atoms in oxygen vacancies in amorphous In–Nb oxide (In:Nb = 5:1), from site to site", "method": "Plane-wave PAW DFT in our DFT code, at the one k-point (¼, ¼, ¼) and at the film's own fixed lattice. r²SCAN found the structures, with the middle of a smooth cutoff at 330 eV in the searches and then at 540 eV. HSE06, DD-PBE0 and HISS are single points at those structures, at 510 eV. DD-PBE0 has 1/ε∞ = 0.242 of exact exchange, by the film's calculated ε∞, and HISS is a double range-separated hybrid. An even number of electrons was relaxed without spin, and then tested for a lower magnetic state in r²SCAN, but in the hybrids' single points only at saddles with a narrow gap, and where Nb has about a fifth or more of r²SCAN's highest filled level. \"HSE06, relaxed\" is no single point, but has each structure converged again in HSE06. At each charge DFT relaxed starting structures about the site, and for a full shell that stayed there a learned potential proposed more. The lowest form at the site was taken, which needn't be the lowest in the cell. Where hops were searched, it then settled, step by step, into any lower minimum that it reaches with its electrons kept, either over less than 0.2 eV or, if that minimum is no hop away, by a way no higher than its lowest hop. Values are for the settled form unless they say otherwise. No search was made for single electrons on one or two Nb ions, which r²SCAN may not hold. Only forms with the H on metal were searched, and a hydroxyl beside trapped electrons may lie lower, as one did by 1.1 eV in r²SCAN in a cell of amorphous SnO₂. Further electrons count as the defect's if a metal within 4.2 Å of the H has a good share of them, so their trap may be a new bond beside it. Some starts at −1 moved metals, an O or the H by 1 to 3 Å to make room for one, and how fast such a form arises is unknown. The learned potential followed up only the first round of those starts, and only where that gave a new or lower form. A hop moves an O or H by over 1.5 Å to another site, or changes what an H is bonded to. It keeps any trapped electrons at every minimum and saddle on its way, and in r²SCAN has a barrier back of at least 0.15 eV. Its barrier is r²SCAN's highest saddle over the start, with no zero-point energy or correction for images. Where it has several, those within 0.1 eV of that one were tested too, and some lower ones, as where its prefactor is large. Its rate adds the waiting time over any of them that lengthens the wait by a quarter or more in some method. An untested one may still be the slowest. A rate is along that one way, and counts no time in any minimum but the start. A hop's end may fall further. A single hop may be undone, so these aren't the activation energies of diffusion. Climbing-image nudged elastic bands (NEBs) ran towards the likeliest neighbouring minima. A saddle was sought at each hump, and any that converged was relaxed down both sides, until saddles, or NEBs with no hump, joined the two ends, or a few rounds had run. The lowest hops found are given, with each sort of end in turn. Rates are from harmonic transition-state theory with quantum modes and no thermal expansion, times Skodje and Truhlar's tunnelling factor for a parabolic barrier. A prefactor is one saddle's rate divided by exp(−barrier/kT), so it includes the zero-point energy, which the barrier leaves out. Every method's rate has r²SCAN's prefactor, in which any other mode within 15 cm⁻¹ of zero counts as 15. The modes are the whole cell's, at the lower cutoff. Structures and charges are r²SCAN's. A metal counts as bonded to O and to H within 2.65 and 2.45 Å for In and 2.65 and 2.35 Å for Nb. A bond to O is broken or made if it passes that by 0.15 Å on both sides. Coordinates are in Å from the O, the vacant site, the H or the middle of two H.", "film's_making": "The film is modelled by 6 cubic and periodic cells of 160 atoms, with no surface and no hydrogen of their own. They're fully oxidised (In at +3, Nb at +5), so no cation dopes them, and they have no carriers. A learned potential cooled each from a melt, at 30 K/ps from 1,900 to 700 K, at no pressure. Its cations began mixed at random, and cells so small can't show whether they would separate. r²SCAN relaxed the cells to zero pressure, though a cube keeps a shear stress, mostly of 1 to 2 GPa, and aged them: it put a vacancy (neutral, and +2) or a proton at each O, or a hydride beside each metal atom, relaxed, undid that and relaxed again, and kept forms that were over 0.04 eV lower with no O–O or metal–metal bond. A wider search can still find lower ones. A sputtered or ALD film isn't made so, and its structure may differ.", "known_errors": "A random sample of defects was repeated, across some tens of amorphous oxides of In or Sn with various other cations. At the same structures, 55 r²SCAN barriers differed in VASP by 0.04 eV (root mean square; 5% of their mean). Against the RPA at the same structures, 227 barriers differed by 14% of their mean in r²SCAN, 8% in HSE06, 7% in DD-PBE0 and 18% in HISS (root mean squares). On average r²SCAN's were 7% lower, and HISS's 7% higher. The following tests are of the same methods in amorphous In–Ga–Zn oxides, and not in this film. At 34 sites r²SCAN's search was repeated with twice the effort and another seed. Of their 50 lowest barriers, 37 stayed within 0.05 eV. The rest moved by a median of 24%, and three several-fold, mostly as the defect began in another form. At the full cutoff and with opposite finite differences, 12 hops' r²SCAN prefactors moved by 0.08 of a decade (root mean square; 20%), but the harmonic approximation itself wasn't tested. Converged again in cells eight times as large, in r²SCAN at the lower cutoff, 61 barriers moved by 0.10 eV (root mean square; 12% of their mean), and most where the defect rearranges the film widely. Nine more had saddles whose filled level lay over r²SCAN's conduction edge or within 0.3 eV of it, and at least four of those ionised. Even with their electrons kept at the defect, the nine fell by 25% on average (17% in HSE06 at those structures), and two by over 75%.", "lab_check": "Nothing that this method gives for defects in this film has been checked against measurements. Against six measured amorphous oxides with Sn or Mg, HSE06's gaps were on average 31% too narrow, and HISS's and DD-PBE0's 12 and 15% off (root mean squares). What follows is of the same method in oxides of In, Ga and Zn alone. We found no measured barrier or rate that is known to be this defect's, so these values are unchecked. Models of films' anneals and transistors' drift that were built on like calculations have missed their tests against measurements.", "cell": {"atoms": "In50 Nb10 O100", "side_Å": 12.79, "film's_density_g/cm³": 6.45}, "site": "cell 5, site 90 (In4), an O that was chosen at random, apart from its cell's others", "charges": [{"charge": "+1", "start": {"vacant_O_site_in_the_perfect_film": {"its_metals_(and_how_many_O_each_has)": "In at 2.06 Å (5 O), In at 2.22 Å (5 O), In at 2.23 Å (5 O), In at 2.25 Å (6 O)", "Bader_charge_e": -1.26, "electron's_potential_energy_over_the_mean_at_O_eV": -0.26}, "hydrogen_is": "H on metal", "hydrogen": [{"nearest_O_Å": 2.6, "its_metals": "In at 1.73 Å (3 O), In at 2.36 Å (5 O)", "Bader_charge_e": -0.36}]}, "search": "36 relaxations at neighbouring places, 24 NEBs and 34 saddles", "hops": [{"hop": "from H on metal to a hydroxyl", "saddles_on_the_way": 2, "H_moves_Å": [2.29], "film's_change": {"furthest_move": "In by 0.93 Å", "move_over_0.5_Å": "4 In and 4 O", "bonds_broken": "4 In–O and 1 Nb–O", "bonds_made": "1 In–O and 1 Nb–O"}, "saddle": {"its_unstable_mode_moves_most": "H", "hydrogen": [{"nearest_O_Å": 1.425, "next_O_Å": 3.0, "between_those_O_Å": 3.03, "nearest_O's_metals": "In at 2.08 Å (6 O), In at 2.30 Å (5 O), In at 2.33 Å (6 O)", "its_metals": "In at 2.05 Å (3 O), In at 2.30 Å (5 O), In at 2.44 Å (6 O)", "Bader_charge_e": 0.04}], "atoms_within_3.5_Å_of_the_moving_H_xyz": "H 0.00 0.00 0.00; O -0.16 -1.41 0.07; In 0.06 1.85 -0.87; In -2.10 -0.52 -0.77; In 0.77 -1.48 -1.78; O -0.98 -0.67 -2.75; O 1.39 1.99 1.90; O -0.17 -0.67 3.07; O 2.43 -0.33 -2.03; O -2.84 -0.95 1.11; O -2.87 1.41 -0.81; O 1.96 2.62 -1.21", "imaginary_wavenumber_cm⁻¹": 1284}, "end": {"hydrogen_is": "a hydroxyl", "hydrogen": [{"nearest_O_Å": 0.977, "next_O_Å": 1.9, "between_those_O_Å": 2.74, "nearest_O's_metals": "In at 2.11 Å (6 O), In at 2.14 Å (5 O)", "Bader_charge_e": 0.62}], "trapped_electrons": {"of_the_highest_filled_level": "In with 3 O has 25% (and gains 0.74 e), In with 4 O has 13% (and gains 0.34 e)", "closest_of_those_metals": "In–In at 2.82 Å, against 3.27 in the perfect film"}}, "end_over_the_start_eV": {"r²SCAN": -0.97, "HSE06": -1.11, "DD-PBE0": -1.11, "HISS": -1.04, "HSE06, relaxed": -1.1}, "barrier_eV": {"r²SCAN": 0.78, "HSE06": 0.78, "DD-PBE0": 0.79, "HISS": 1.03, "HSE06, relaxed": 0.8}, "barrier's_range_across_methods": {"eV": 0.24, "percent_of_their_mean": 29}, "zero-point_change_eV": -0.08, "rates": {"100 °C": {"prefactor_THz": 1300.0, "log10_of_the_rate_per_second": {"r²SCAN": 4.5, "HSE06": 4.5, "DD-PBE0": 4.5, "HISS": 1.2, "HSE06, relaxed": 4.2}, "range_in_decades": 3.3, "H's_rate_over_D's": 4.0}, "250 °C": {"prefactor_THz": 420.0, "log10_of_the_rate_per_second": {"r²SCAN": 7.1, "HSE06": 7.1, "DD-PBE0": 7.0, "HISS": 4.7, "HSE06, relaxed": 6.9}, "range_in_decades": 2.3, "H's_rate_over_D's": 2.2}, "400 °C": {"prefactor_THz": 270.0, "log10_of_the_rate_per_second": {"r²SCAN": 8.6, "HSE06": 8.6, "DD-PBE0": 8.5, "HISS": 6.7, "HSE06, relaxed": 8.4}, "range_in_decades": 1.8, "H's_rate_over_D's": 1.8}}}, {"hop": "from H on metal to a hydroxyl", "saddles_on_the_way": 2, "H_moves_Å": [2.46], "film's_change": {"furthest_move": "In by 1.12 Å", "move_over_0.5_Å": "4 In and 6 O", "bonds_broken": "4 In–O and 1 Nb–O", "bonds_made": "2 In–O"}, "saddle": {"its_unstable_mode_moves_most": "H", "hydrogen": [{"nearest_O_Å": 1.518, "its_metals": "In at 1.85 Å (3 O)", "Bader_charge_e": 0.04}], "atoms_within_3.5_Å_of_the_moving_H_xyz": "H 0.00 0.00 0.00; O 0.79 0.60 1.14; In -0.49 0.77 -1.62; In -0.79 0.83 2.42; In 2.25 1.70 -0.09; O 1.44 1.56 -1.93; O -0.77 -2.92 -0.46; O -1.99 2.16 1.17; O -0.73 -1.89 2.49; In -2.53 -1.79 -1.30; O -1.34 2.66 -1.67", "imaginary_wavenumber_cm⁻¹": 1096}, "end": {"hydrogen_is": "a hydroxyl", "hydrogen": [{"nearest_O_Å": 0.973, "next_O_Å": 2.21, "between_those_O_Å": 2.8, "nearest_O's_metals": "In at 2.12 Å (6 O), In at 2.32 Å (6 O), In at 2.40 Å (6 O)", "Bader_charge_e": 0.6}], "trapped_electrons": {"of_the_highest_filled_level": "In with 3 O has 26% (and gains 0.77 e), In with 5 O has 11% (and gains 0.26 e)", "closest_of_those_metals": "In–In at 2.82 Å, against 3.27 in the perfect film"}}, "end_over_the_start_eV": {"r²SCAN": -0.61, "HSE06": -0.74, "DD-PBE0": -0.73, "HISS": -0.61, "HSE06, relaxed": -0.73}, "barrier_eV": {"r²SCAN": 0.87, "HSE06": 0.88, "DD-PBE0": 0.88, "HISS": 1.07, "HSE06, relaxed": 0.9}, "barrier's_range_across_methods": {"eV": 0.2, "percent_of_their_mean": 22}, "zero-point_change_eV": -0.06, "rates": {"100 °C": {"prefactor_THz": 340.0, "log10_of_the_rate_per_second": {"r²SCAN": 2.8, "HSE06": 2.7, "DD-PBE0": 2.6, "HISS": 0.0, "HSE06, relaxed": 2.4}, "range_in_decades": 2.7, "H's_rate_over_D's": 2.9}, "250 °C": {"prefactor_THz": 150.0, "log10_of_the_rate_per_second": {"r²SCAN": 5.8, "HSE06": 5.7, "DD-PBE0": 5.7, "HISS": 3.8, "HSE06, relaxed": 5.5}, "range_in_decades": 2.0, "H's_rate_over_D's": 2.0}, "400 °C": {"prefactor_THz": 110.0, "log10_of_the_rate_per_second": {"r²SCAN": 7.5, "HSE06": 7.5, "DD-PBE0": 7.5, "HISS": 6.0, "HSE06, relaxed": 7.3}, "range_in_decades": 1.5, "H's_rate_over_D's": 1.7}}}, {"hop": "H moves among the metals", "saddles_on_the_way": 1, "H_moves_Å": [4.14], "film's_change": {"furthest_move": "In by 1.19 Å", "move_over_0.5_Å": "3 In and 11 O", "bonds_broken": "10 In–O", "bonds_made": "10 In–O and 3 Nb–O"}, "saddle": {"its_unstable_mode_moves_most": "H", "hydrogen": [{"nearest_O_Å": 2.553, "its_metals": "In at 1.84 Å (6 O)", "Bader_charge_e": -0.44}], "atoms_within_3.5_Å_of_the_moving_H_xyz": "H 0.00 0.00 0.00; In 0.00 1.83 -0.13; O -0.07 -1.48 2.08; O 1.61 0.86 -1.89; O 1.46 1.63 1.52; Nb 2.14 -0.86 -1.36; O 1.15 -2.31 -0.73; In 0.20 0.49 2.65; O -0.97 1.61 -1.96; O -1.13 1.88 1.81; O 2.92 -0.79 0.63; O -0.64 -1.28 -2.90; In 1.80 -2.25 1.65", "imaginary_wavenumber_cm⁻¹": 238}, "end": {"hydrogen_is": "H on metal", "hydrogen": [{"nearest_O_Å": 2.418, "its_metals": "Nb at 1.87 Å (6 O), In at 1.94 Å (5 O)", "Bader_charge_e": -0.46}]}, "end_over_the_start_eV": {"r²SCAN": 1.53, "HSE06": 1.64, "DD-PBE0": 1.65, "HISS": 1.59, "HSE06, relaxed": 1.65}, "barrier_eV": {"r²SCAN": 2.31, "HSE06": 2.42, "DD-PBE0": 2.42, "HISS": 2.5, "HSE06, relaxed": 2.42}, "barrier's_range_across_methods": {"eV": 0.2, "percent_of_their_mean": 8}, "zero-point_change_eV": -0.05, "rates": {"100 °C": {"prefactor_THz": 210.0, "log10_of_the_rate_per_second": {"r²SCAN": -16.8, "HSE06": -18.4, "DD-PBE0": -18.4, "HISS": -19.5, "HSE06, relaxed": -18.4}, "range_in_decades": 2.7, "H's_rate_over_D's": 1.3}, "250 °C": {"prefactor_THz": 170.0, "log10_of_the_rate_per_second": {"r²SCAN": -8.0, "HSE06": -9.1, "DD-PBE0": -9.1, "HISS": -9.9, "HSE06, relaxed": -9.1}, "range_in_decades": 1.9, "H's_rate_over_D's": 1.2}, "400 °C": {"prefactor_THz": 160.0, "log10_of_the_rate_per_second": {"r²SCAN": -3.1, "HSE06": -3.9, "DD-PBE0": -3.9, "HISS": -4.6, "HSE06, relaxed": -3.9}, "range_in_decades": 1.5, "H's_rate_over_D's": 1.2}}}]}], "note_on_the_runs": "A run of rough relaxations has up to four, with the time of all and the steps of the longest.", "run_times": ["rough r²SCAN relaxations of a search, in our DFT code, 9 runs (160 atoms): 691 to 1,670 s each on 4 vCPUs (AMD EPYC, AMD EPYC 9755, Intel Xeon).", "rough r²SCAN bands, with their saddles and descents, in our DFT code, 24 runs (160 atoms): 1,057 to 4,195 s each on 4 vCPUs (AMD EPYC, Intel Xeon).", "r²SCAN saddle search and single point, in our DFT code, 3 runs (160 atoms): 247 to 789 s each on 8 vCPUs (AMD EPYC, Intel Xeon).", "single points in HSE06, DD-PBE0, HISS, with the search for lower states, in our DFT code, 6 runs (160 atoms): 42 to 75 s each on one H100.", "HSE06 saddle search and single point, in our DFT code, 3 runs (160 atoms): 39 to 49 s each on one H100.", "r²SCAN relaxation and single point, in our DFT code, 3 runs (160 atoms): 238 to 696 s each on 8 vCPUs (AMD EPYC, Intel Xeon).", "HSE06 relaxation and single point, in our DFT code, 3 runs (160 atoms): 27 to 32 s each on one H100.", "the whole cell's rough r²SCAN force constants, by finite differences, in our DFT code, 4 runs (160 atoms): 3,089 to 3,436 s each on 16 vCPUs (AMD EPYC)."]}